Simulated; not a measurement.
{"series": "Pairs of Ge on a site of Si with a defect on a site of Si in silicon, at the charge 0", "what_changes": "the partner", "about": "These values are gathered from the members' own records, and the series may have further members that aren't given here. A pair of members is compared in the methods that have both. The methods disagree on it if two put it in opposite orders, each by more than any stated margin, and it's otherwise too close to tell if one is within that margin. Signs are counted likewise. A percentage is null where the mean size is within the margin. Agreement between methods doesn't show that they're right.", "quantities": [{"quantity": "the relaxation volume, in Å³", "methods_and_checks": ["Plane-wave PAW DFT, from supercells' stresses, with each method on its own lattice. Against measurements, and as a share of their mean size, HSE06 missed the volumes of 12 dopants in Si, Ge, GaAs and diamond by 20% on average, the pressure shifts of 16 levels in Si, Ge, GaAs and InP by 19%, and the traceless dipoles of 6 defects in Si and diamond by 26%, with every clear sign right. Most of those levels' shifts are largely the band's own. No other host was checked, and so no oxide or nitride."], "members": [{"member": "N on a site of Si", "HSE06": -17.3, "DD-r²SCAN": -17.2, "r²SCAN": -17.2}, {"member": "a vacancy of Si", "HSE06": -20.4, "DD-r²SCAN": -18.5, "r²SCAN": -17.7}], "agreement": {"margin": 0.7, "all methods": {"on_each_member's_sign": {"agree": 2, "disagree": 0}, "on_each_pair's_order": {"agree": 0, "disagree": 0, "too_close_to_tell": 1}}, "DD-r²SCAN against HSE06": {"on_each_member's_sign": {"agree": 2, "disagree": 0}, "on_each_pair's_order": {"agree": 1, "disagree": 0}, "mean_difference": 1.0, "mean_absolute_difference_as_percent_of_the_mean_size": 5.3, "mean_absolute_difference_in_changes_between_members_as_percent_of_their_mean_size": 58.1}, "r²SCAN against HSE06": {"on_each_member's_sign": {"agree": 2, "disagree": 0}, "on_each_pair's_order": {"agree": 0, "disagree": 0, "too_close_to_tell": 1}, "mean_difference": 1.4, "mean_absolute_difference_as_percent_of_the_mean_size": 7.4, "mean_absolute_difference_in_changes_between_members_as_percent_of_their_mean_size": 83.9}}}]}